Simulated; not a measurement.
{"formula": "Li3Mg3In2", "space_group": "R3m", "property": "plasma frequency and Fermi velocity", "method": {"name": "r²SCAN", "program": "The DFT code and BoltzTraP2 26.3.1", "known_error": "In our tests on 28 metals, its plasma frequencies missed the measured ones by 13% in the median and were mostly too high, most of all in the magnets Fe and FeSn, at 1.7 and 2.6 times the measured."}, "notes": ["BoltzTraP2 interpolated the bands from 144 irreducible k-points. The sums over the Fermi surface are at 300 K, without spin–orbit coupling. The plasma frequency is Drude's, unscreened. All electrons are taken to have one mean free path λ, which isn't calculated. Correlations that make electrons heavier are left out."], "caution": "The crystal's structure or ground state is in some doubt; see the notes after the results.", "values": {"plasma_frequency_eV": 4.98, "rms_fermi_velocity_1e5_m_per_s": 9.5, "resistivity_times_mean_free_path_1e-16_ohm_m2": 19.4, "lowest_plasma_frequency_eV": 4.93, "highest_plasma_frequency_eV": 5.01, "resistivity_times_mean_free_path_along_best_axis_1e-16_ohm_m2": 19.0, "resistivity_times_mean_free_path_along_worst_axis_1e-16_ohm_m2": 20.1}, "structure": {"cell": {"a": 4.835, "c": 23.731}, "sites": [["Li", "3a", 0, 0, 0], ["Li", "3a", 0, 0, 0.1205], ["Li", "3a", 0, 0, 0.4925], ["Mg", "3a", 0, 0, 0.3705], ["Mg", "3a", 0, 0, 0.6216], ["Mg", "3a", 0, 0, 0.8704], ["In", "3a", 0, 0, 0.2439], ["In", "3a", 0, 0, 0.7469]], "relaxed_in": "r²SCAN", "starting_structure": "a guess, made by putting other elements into another crystal's structure, and relaxing or resizing it with learned potentials"}, "ground_state": {"method": "r²SCAN", "program": "dft", "energy_above_hull_meV_per_atom": 0, "magnetic_order": "none"}, "notes_on_the_results": {"notes": ["The plasma frequency is 5.01 eV in the ab plane and 4.93 along c, with a root mean square of 4.98. On their own k-mesh, these sums have 0.21 states per eV and atom at the Fermi level.", "The resistivity times λ is 19.0 × 10⁻¹⁶ Ω m² in the ab plane and 20.1 along c, with a harmonic mean of 19.4.", "The remaining notes are on the crystal's structure and ground state.", "Learned potentials relaxed some other structures of this formula and put them higher, and DFT didn't calculate them, so one may still be lower."]}, "run_times": {"this_property": ["r²SCAN single point with band energies, 2 runs (8 atoms, 256 k-points): 27 s (bands at 58 k-points) and 34 s (bands at 144 k-points) on 4 vCPUs (Intel Xeon).", "r²SCAN single point with band energies (8 atoms, 256 k-points, bands at 320 k-points): 5 s on 16 vCPUs (AMD EPYC).", "BoltzTraP2, band interpolation and Boltzmann transport, 2 runs (8 atoms, 6 bands): 11 s (58 irreducible k-points) and 24 s (144 irreducible k-points) on 4 vCPUs (AMD EPYC).", "Together these used 7.7 vCPU-minutes."]}}